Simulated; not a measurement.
{"series": "Wet etching by H₂O₂ with F⁻, as an oxidant, with 3 further water molecules: Si(OH)₃ bound to a bridging C", "what_changes": "the group that leaves", "about": "These values are gathered from the members' own records, and the series may have further members that aren't given here. A pair of members is compared in the methods that have both. The methods disagree on it if two put it in opposite orders, each by more than any stated margin, and it's otherwise too close to tell if one is within that margin. Signs are counted likewise. A percentage is null where the mean size is within the margin. Agreement between methods doesn't show that they're right.", "quantities": [{"quantity": "the free-energy barrier at 25 °C, in kJ/mol, as the largest rise from the separate reactants, their complex or an intermediate", "methods_and_checks": ["Each cluster is a free molecule, whose name gives the bond that breaks after a dash, or as atoms 1 and 2 of its SMILES, and one step's rate isn't a film's etch rate. The functionals' values are def2-TZVPD single points by PySCF 2.15.1, in SMD water unless another continuum is named, on B3LYP-D4's structures, which a learned potential proposed, and with B3LYP-D4's vibrations. Any CCSD(T) is Psi4 1.11's DLPNO, with MP2's correction to the basis limit and ωB97M-V's solvation. The separate reactants are the cluster alone, and the etchant with its waters, each at 1 mol/L but for water, which is pure. Every method's barrier is along the path whose top is the lowest found by ωB97M-V, though it may start from a minimum beside that path, and every method's highest free energy is on that same path, which needn't be the lowest by the other methods. These calculations missed their check against measurements. ωB97M-V's barriers are 13 kJ/mol (17%) off on average for molecules in water, and order 49 of 53 clearly different pairs rightly, but its differences are about as far off as the measured ones are large. Against films' etch rates it's 27 kJ/mol (30%) off for Si, Ge and their compounds, and 44 (54%) too low for metals' oxides. It orders only 24 of 35 clear pairs of films rightly, and wrongly makes nitride faster than silica in dilute HF, and Ge slower than Si in H₂O₂.", "In our oxidations by peroxides, ωB97M-V is on average 14 kJ/mol (about 12% of the barrier) above CCSD(T) at 100 highest saddles whose O–O is over 1.7 Å, by up to 49, but on average level with it at 292 shorter ones. So a barrier with a long O–O is probably too high, and its choice between two mechanisms with unlike O–O lengths is unreliable.", "The products' complex is the lowest oxidised form that was found, which may lie further steps beyond the last saddle.", "The etchant's parts start together, and the cost of bringing them together from a dilute bath is left out."], "members": [{"member": "Si(OH)₃–CH₃", "note": "Oxidation in several steps. Its zero leaves out the coming together of F⁻ and H₂O₂ from a dilute bath, whose free energy is −6 kJ/mol by ωB97M-V at 1 mol/L, from three waters round each.", "ωB97M-V": 183.5, "PBE0-D3(BJ)": 159.6, "r²SCAN-D4": 117.3, "LC-ωPBE-D3(BJ)": 211.8, "CCSD(T)": 165.9, "ωB97M-V in C-PCM": 166.7}, {"member": "Si(OH)₃–CH₂SiH₃", "note": "Oxidation in several steps. Its zero leaves out the coming together of F⁻ and H₂O₂ from a dilute bath, whose free energy is −6 kJ/mol by ωB97M-V at 1 mol/L, from three waters round each.", "ωB97M-V": 173.5, "PBE0-D3(BJ)": 158.9, "r²SCAN-D4": 113.8, "LC-ωPBE-D3(BJ)": 201.6, "ωB97M-V in C-PCM": 165.0}], "agreement": {"margin": 4.0, "all methods": {"on_each_member's_sign": {"agree": 2, "disagree": 0}, "on_each_pair's_order": {"agree": 0, "disagree": 0, "too_close_to_tell": 1}}, "PBE0-D3(BJ) against ωB97M-V": {"on_each_member's_sign": {"agree": 2, "disagree": 0}, "on_each_pair's_order": {"agree": 0, "disagree": 0, "too_close_to_tell": 1}, "mean_difference": -19.2, "mean_absolute_difference_as_percent_of_the_mean_size": 10.8, "mean_absolute_difference_in_changes_between_members_as_percent_of_their_mean_size": 93.0}, "r²SCAN-D4 against ωB97M-V": {"on_each_member's_sign": {"agree": 2, "disagree": 0}, "on_each_pair's_order": {"agree": 0, "disagree": 0, "too_close_to_tell": 1}, "mean_difference": -63.0, "mean_absolute_difference_as_percent_of_the_mean_size": 35.3, "mean_absolute_difference_in_changes_between_members_as_percent_of_their_mean_size": 65.0}, "LC-ωPBE-D3(BJ) against ωB97M-V": {"on_each_member's_sign": {"agree": 2, "disagree": 0}, "on_each_pair's_order": {"agree": 1, "disagree": 0}, "mean_difference": 28.2, "mean_absolute_difference_as_percent_of_the_mean_size": 15.8, "mean_absolute_difference_in_changes_between_members_as_percent_of_their_mean_size": 2.0}, "ωB97M-V in C-PCM against ωB97M-V": {"on_each_member's_sign": {"agree": 2, "disagree": 0}, "on_each_pair's_order": {"agree": 0, "disagree": 0, "too_close_to_tell": 1}, "mean_difference": -12.7, "mean_absolute_difference_as_percent_of_the_mean_size": 7.1, "mean_absolute_difference_in_changes_between_members_as_percent_of_their_mean_size": 83.0}}}, {"quantity": "the path's highest free energy above the separate reactants at 25 °C, in kJ/mol", "methods_and_checks": ["Each cluster is a free molecule, whose name gives the bond that breaks after a dash, or as atoms 1 and 2 of its SMILES, and one step's rate isn't a film's etch rate. The functionals' values are def2-TZVPD single points by PySCF 2.15.1, in SMD water unless another continuum is named, on B3LYP-D4's structures, which a learned potential proposed, and with B3LYP-D4's vibrations. Any CCSD(T) is Psi4 1.11's DLPNO, with MP2's correction to the basis limit and ωB97M-V's solvation. The separate reactants are the cluster alone, and the etchant with its waters, each at 1 mol/L but for water, which is pure. Every method's barrier is along the path whose top is the lowest found by ωB97M-V, though it may start from a minimum beside that path, and every method's highest free energy is on that same path, which needn't be the lowest by the other methods. These calculations missed their check against measurements. ωB97M-V's barriers are 13 kJ/mol (17%) off on average for molecules in water, and order 49 of 53 clearly different pairs rightly, but its differences are about as far off as the measured ones are large. Against films' etch rates it's 27 kJ/mol (30%) off for Si, Ge and their compounds, and 44 (54%) too low for metals' oxides. It orders only 24 of 35 clear pairs of films rightly, and wrongly makes nitride faster than silica in dilute HF, and Ge slower than Si in H₂O₂.", "In our oxidations by peroxides, ωB97M-V is on average 14 kJ/mol (about 12% of the barrier) above CCSD(T) at 100 highest saddles whose O–O is over 1.7 Å, by up to 49, but on average level with it at 292 shorter ones. So a barrier with a long O–O is probably too high, and its choice between two mechanisms with unlike O–O lengths is unreliable.", "The products' complex is the lowest oxidised form that was found, which may lie further steps beyond the last saddle.", "The etchant's parts start together, and the cost of bringing them together from a dilute bath is left out."], "members": [{"member": "Si(OH)₃–CH₃", "ωB97M-V": 183.5, "PBE0-D3(BJ)": 159.6, "r²SCAN-D4": 117.3, "LC-ωPBE-D3(BJ)": 211.8, "CCSD(T)": 165.9, "ωB97M-V in C-PCM": 166.7}, {"member": "Si(OH)₃–CH₂SiH₃", "ωB97M-V": 173.5, "PBE0-D3(BJ)": 158.9, "r²SCAN-D4": 113.8, "LC-ωPBE-D3(BJ)": 201.6, "ωB97M-V in C-PCM": 165.0}], "agreement": {"margin": 4.0, "all methods": {"on_each_member's_sign": {"agree": 2, "disagree": 0}, "on_each_pair's_order": {"agree": 0, "disagree": 0, "too_close_to_tell": 1}}, "PBE0-D3(BJ) against ωB97M-V": {"on_each_member's_sign": {"agree": 2, "disagree": 0}, "on_each_pair's_order": {"agree": 0, "disagree": 0, "too_close_to_tell": 1}, "mean_difference": -19.2, "mean_absolute_difference_as_percent_of_the_mean_size": 10.8, "mean_absolute_difference_in_changes_between_members_as_percent_of_their_mean_size": 93.0}, "r²SCAN-D4 against ωB97M-V": {"on_each_member's_sign": {"agree": 2, "disagree": 0}, "on_each_pair's_order": {"agree": 0, "disagree": 0, "too_close_to_tell": 1}, "mean_difference": -63.0, "mean_absolute_difference_as_percent_of_the_mean_size": 35.3, "mean_absolute_difference_in_changes_between_members_as_percent_of_their_mean_size": 65.0}, "LC-ωPBE-D3(BJ) against ωB97M-V": {"on_each_member's_sign": {"agree": 2, "disagree": 0}, "on_each_pair's_order": {"agree": 1, "disagree": 0}, "mean_difference": 28.2, "mean_absolute_difference_as_percent_of_the_mean_size": 15.8, "mean_absolute_difference_in_changes_between_members_as_percent_of_their_mean_size": 2.0}, "ωB97M-V in C-PCM against ωB97M-V": {"on_each_member's_sign": {"agree": 2, "disagree": 0}, "on_each_pair's_order": {"agree": 0, "disagree": 0, "too_close_to_tell": 1}, "mean_difference": -12.7, "mean_absolute_difference_as_percent_of_the_mean_size": 7.1, "mean_absolute_difference_in_changes_between_members_as_percent_of_their_mean_size": 83.0}}}]}